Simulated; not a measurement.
{"formula": "CuPdP2O7", "space_group": "C2/c", "property": "magnetic ground state among collinear orders", "method": {"name": "r²SCAN", "program": "dft", "known_error": "On insulators without a U in our tests, it told rightly whether a magnet has a net moment or is an antiferromagnet in 124 of 135, missed measured ordered moments by 0.4 μB on average, and gave an order to 9 of 22 that really have none. Its competing phases and elements may have used one too. Put on one zero, their energies agreed within 0.13 meV per atom in nine of ten, but about one magnetic run in fifty ended in another state."}, "notes": ["The moments are spins alone, and a site's is that within a sphere whose radius is about 0.4 of its atom's shortest bond.", "A label such as O2 counts that element's sites, in the structure's order."], "caution": "Some of these results are doubtful; see the notes after them.", "structure": {"cell": {"a": 12.946, "b": 5.159, "c": 8.129, "beta": 99.37}, "sites": [["Cu", "4c", 0.25, 0.25, 0], ["Pd", "4a", 0, 0, 0], ["P", "8f", 0.1116, 0.3724, 0.2659], ["O", "4e", 0, 0.5142, 0.25], ["O", "8f", 0.1128, 0.265, 0.0869], ["O", "8f", 0.1155, 0.161, 0.3966], ["O", "8f", 0.1943, 0.4232, 0.8005]], "relaxed_in": "r²SCAN", "starting_structure": "a guess, made by putting other elements into another crystal's structure, and relaxing or resizing it with learned potentials"}, "values": {"magnetic_order": "ferromagnetic", "kind_of_order_is_decided_in_this_method": false, "net_moment_μB_per_formula_unit": 1.0, "magnetisation_T": 0.087, "site_moments_μB": {"Cu": 0.71, "O2": 0.05, "O4": 0.04}, "list_of_orders": [{"order": "spins opposed in none of the Cu–Cu pairs at 4.81 Å, all at 6.97 Å and all at 7.06 Å", "energy_meV_per_magnetic_atom": -0.3}, {"order": "spins opposed in half of the Cu–Cu pairs at 4.81 Å, half at 6.97 Å and none at 7.06 Å", "energy_meV_per_magnetic_atom": -0.1}, {"order": "spins opposed in half of the Cu–Cu pairs at 4.81 Å, none at 6.97 Å and half at 7.06 Å", "energy_meV_per_magnetic_atom": 0.0}, {"order": "parallel spins", "energy_meV_per_magnetic_atom": 0}, {"order": "spins opposed in all of the Cu–Cu pairs at 4.81 Å, none at 6.97 Å and all at 7.06 Å", "energy_meV_per_magnetic_atom": 0.2}]}, "ground_state": {"method": "r²SCAN", "program": "dft", "energy_above_hull_meV_per_atom": 0}, "notes_on_the_results": {"notes": ["By their coarse meshes of k-points, the list's energies can be several meV off.", "The lowest orders that were compared lie within 1 meV per magnetic atom of each other, so in this method the crystal would order only below about 10 K, if at all, unless other pairs of spins couple more strongly.", "The magnetic order is undecided, since the lowest states are too close to rank with confidence. One of them has opposed spins and no net moment, and the values are for another.", "No state is clearly lower than this one, of those found from ten collinear starts. The list's distances and energies, per Cu, are from rougher runs with fewer k-points, on the structure relaxed from parallel spins. With the full k-points, and relaxed only where that promised a gain, the best other state lies 0.1 meV per Cu lower. That is so slight that parallel spins are shown by convention. The gap depends on the order: in r²SCAN and on the same k-points, another state, with opposed spins and no net moment, has a gap that is 0.17 eV wider. The list leaves out further states, from +0.4 up.", "Without a U, the gap in r²SCAN of a compound with moments on an open d shell can be several times too narrow."]}}